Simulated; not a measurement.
{"material": "R-3c Al₆Ge₅(10-11) on I-42d AgInTe₂(110)", "family": "junctions of semiconductors and insulators", "design": {"substrate": "AgInTe2", "film": "Al6Ge5", "fit": 1}, "method": "One abrupt interface between two stoichiometric slabs in vacuum, at 0 K, with the film strained to the substrate. Indices are on the axes of each space group's standard setting. Each crystal was relaxed beforehand in r²SCAN+rVV10 in VASP. The learned potential PET-MAD ranked its faces and endings, and with D3 chose the arrangement, and but for magnetic metals and some other magnets set the film's thinning and inner displacements and each slab's far face, which DFT holds as they are. r²SCAN+rVV10 in our DFT code (PAW, 480 eV, dipole correction) relaxed up to 6 Å on each side of the interface, and the same atoms of each slab alone, for up to three pairs of endings. The values are those of the pair with the highest work of separation less the cost of its two cuts, which is the potential's less what the bare slabs gain in DFT. That pair's bare film is then compared, by its shape, with a table, made once beforehand, of the substrates that this library's calculations relaxed for the same cut of its face. Here the most like of them lies clearly above the lowest in a cell that tiles this one, of those with no more paired anions. So the film is also started from that lowest slab, strained to fit, and relaxed and run in the same way as the search's. It ends 0.22 J/m² lower, so the work of separation, the film's bare levels and the dipole are that film's. The field that carries the film's band edges to the interface in the joined cell is still fitted with the search's own film. Band edges are those of the unstrained bulk crystals in HSE06, plus any spin–orbit shift, lined up by the atoms' potentials in each slab's middle, and followed to the interface along any field there. The spin–orbit shifts of AgInTe₂ and Al₆Ge₅ are from r²SCAN in VASP.", "check_against_measurements": {"summary": "The valence offsets were compared with published measurements on 103 pairs, whatever face was measured, and the conduction offsets on 40, many of them derived from measured gaps. They were 0.91 and 0.93 eV off (root mean square). Half of the valence offsets were within 0.38 eV, but 19 missed by over 1 eV, and the worst by 3.9 eV. Sorted afterwards, those with a face that is said to be made neutral by a partly filled plane, or with a warning of a field, did no better than predicting no change, and those with a gap of over 6 eV were about 1.2 eV off. The work and the dipole are unchecked. About a fifth of the library was added after this comparison: most of its magnets, ordered alloys and semimetals, every crystal of over 24 atoms, and those with Pr, Nd or a noble gas.", "properties": {"valence offset": {"bar": "missed, with a mean error in a change of 0.92 eV, against a bar of 0.35 and 1.76 for predicting no change", "least_change_taken_as_resolved": "0.95 eV"}, "conduction offset": {"bar": "missed, with a mean error in a change of 0.70 eV, against a bar of 0.35 and 1.42 for predicting no change", "least_change_taken_as_resolved": "0.95 eV"}}}, "known_limit": "Our DFT code often warns that a k-mesh, which is shifted off Γ, lacks the crystal's symmetry. For 107 bulk crystals with that warning, the HSE06 gaps were within 0.1 eV of VASP's. Its effect on the slabs is untested.", "warnings": ["Nothing tests how far the two crystals would react in time, or whether this interface could be grown. Other faces, endings or oxygen contents can give very different values."], "caution": "Some of these results are doubtful; see the notes after them.", "substrate": {"formula": "AgInTe2", "space_group": "I-42d", "lattice_lengths_A": [6.496, 6.496, 12.691], "face": "(110)", "cells_in_the_ending": 1, "outer_planes_before_relaxing": "AgInTe₂, AgInTe₂ at 2.3 Å", "on_the_relaxed_bare_face": "each element's outermost atom lies at a depth of 0.0 Å for Te, 1.1 Å for In and 1.2 Å for Ag", "hse06_gap_eV": 0.8, "r2scan_rvv10_gap_without_spin_orbit_coupling_eV": 0.55, "spin_orbit_coupling_included": true, "bare_ionisation_energy_eV": 5.24, "bare_electron_affinity_eV": 4.44}, "film": {"formula": "Al6Ge5", "space_group": "R-3c", "lattice_lengths_A": [11.421, 11.421, 11.629], "face": "(10-11)", "cells_in_the_ending": 1, "outer_planes_before_relaxing": "Al, AlGe at 0.8 Å, AlGe at 1.3 Å, Ge at 2.0 Å (the cut goes through a plane of Al₂, and leaves it partly filled, with Al)", "on_the_relaxed_bare_face": "each element's outermost atom lies at a depth of 0.0 Å for Ge and 0.3 Å for Al", "note": "The lattice lengths are the unstrained crystal's, and the bare levels the strained film's.", "hse06_gap_eV": 0.79, "r2scan_rvv10_gap_without_spin_orbit_coupling_eV": 0.7, "spin_orbit_coupling_included": true, "bare_ionisation_energy_eV": 4.75, "bare_electron_affinity_eV": 3.96}, "fit": "2 cells of Al₆Ge₅(10-11) on 2 of AgInTe₂(110), with [1-10-1] along [1-11], in 116.6 Å² and 212 atoms; the film is strained by +4.6% and −4.1% in the plane and +0.4% along its normal", "values": {"valence_offset_eV": 0.41, "conduction_offset_eV": 0.4, "work_of_separation_J_per_m2": 0.54, "shortest_distance_across_A": 2.56, "interface_dipole_eV": -0.08, "alignment": "staggered (type II), with the lower conduction edge in AgInTe₂ and the higher valence edge in Al₆Ge₅"}, "standard_errors": {}, "definitions": {"valence_offset_eV": "The film's valence edge less the substrate's.", "conduction_offset_eV": "The film's conduction edge less the substrate's.", "work_of_separation_J_per_m2": "The energy to part the interface into two relaxed slabs, with the film still strained.", "shortest_distance_across_A": "The shortest distance between an atom of the substrate and one of the film.", "interface_dipole_eV": "How far joining raises the film's levels against the substrate's, from where a common vacuum level puts them."}, "search": ["the learned potential PET-MAD, with D3's dispersion, relaxed 32 placings, and has a work of separation of 0.81 J/m² for this one, against its own bare slabs", "AgInTe₂ ends, before relaxing and in one cell of its face, in AgInTe₂, AgInTe₂ at 2.3 Å", "Al₆Ge₅ ends, before relaxing and in one cell of its face, in Al, AlGe at 0.8 Å, AlGe at 1.3 Å, Ge at 2.0 Å (the cut goes through a plane of Al₂, and leaves it partly filled, with Al)"], "other_endings": [], "bonding": "shortest distance across 2.56 Å (Al–Ag, the film's atom first); contacts within 1.17 times their covalent radii and 0.7 Å of both atoms' shortest: Al–Ag 2.6 per nm² at 2.56–2.60 Å, Ge–Ag 0.9 per nm² at 2.58 Å, Ge–In 1.7 per nm² at 2.59–2.92 Å, Al–Te 4.3 per nm² at 2.69–2.85 Å, Ge–Te 1.7 per nm² at 2.70–3.00 Å", "structure": {"cell_A": [[7.834, 0.0, 0.0], [2.941, 14.884, 0.0], [0.0, 0.0, 57.6]], "symbols": "Te Ag In Te Te Ag In Te Te Ag In Te Te Ag In Te Te Ag In Te Te Ag In Te Te Ag In Te Te Ag In Te Te Ag In Te Te Ag In Te Te Ag In Te Te Ag In Te Te Ag In Te Te Ag In Te Te Ag In Te Te Ag In Te Te Ag In Te Te Ag In Te Te Ag In Te Te Ag In Te Al Al Ge Ge Al Ge Al Ge Ge Al Al Al Al Ge Ge Al Ge Al Ge Ge Al Al Al Al Ge Ge Al Ge Al Ge Ge Al Al Al Al Ge Ge Al Ge Al Ge Ge Al Al Al Al Ge Ge Al Ge Al Ge Ge Al Al Al Al Ge Ge Al Ge Al Ge Ge Al Al Al Al Ge Ge Al Ge Al Ge Ge Al Al Al Al Ge Ge Al Ge Al Ge Ge Al Al Al Al Ge Ge Al Ge Al Ge Ge Al Al Al Al Ge Ge Al Ge Al Ge Ge Al Al Al Al Ge Ge Al Ge Al Ge Ge Al Al Al Al Ge Ge Al Ge Al Ge Ge Al Al", "substrate_atoms": 80, "positions_from_the_learned_potential_A": [[3.86, 2.85, 7.06], [8.75, 7.6, 7.81], [6.21, 4.16, 7.76], [6.59, 6.55, 6.56], [2.86, 6.51, 9.39], [3.22, 14.59, 9.08], [2.59, 3.72, 9.38], [7.85, 2.61, 9.39], [6.66, 6.5, 11.61], [6.61, 3.72, 11.63], [3.92, 0.0, 11.63], [3.99, 2.81, 11.65], [7.91, 2.81, 13.91], [2.69, 3.72, 13.93], [0.0, 0.0, 13.93], [2.74, 6.5, 13.95], [3.97, 2.77, 16.21], [3.92, 0.0, 16.23], [6.61, 3.72, 16.23], [6.68, 6.53, 16.24], [2.77, 6.53, 18.5], [0.0, 0.0, 18.52], [2.69, 3.72, 18.52], [7.88, 2.77, 18.54], [6.66, 6.5, 20.8], [6.61, 3.72, 20.82], [3.92, 0.0, 20.82], [3.99, 2.81, 20.84], [7.91, 2.81, 23.1], [2.69, 3.72, 23.12], [0.0, 0.0, 23.12], [2.74, 6.5, 23.14], [3.84, 2.82, 25.53], [3.87, 0.11, 25.27], [6.43, 3.77, 25.28], [6.61, 6.56, 25.6], [3.2, 6.02, 27.57], [3.24, 14.8, 27.72], [3.9, 3.03, 28.54], [8.05, 2.69, 27.43], [9.25, 10.29, 7.06], [3.36, 0.16, 7.81], [3.77, 11.6, 7.76], [4.14, 13.99, 6.56], [8.25, 13.95, 9.39], [5.67, 7.15, 9.08], [7.97, 11.16, 9.38], [5.4, 10.05, 9.39], [4.21, 13.94, 11.61], [4.16, 11.16, 11.63], [9.3, 7.44, 11.63], [9.38, 10.25, 11.65], [5.46, 10.25, 13.91], [8.08, 11.16, 13.93], [5.39, 7.44, 13.93], [8.13, 13.94, 13.95], [9.35, 10.22, 16.21], [9.3, 7.44, 16.23], [4.16, 11.16, 16.23], [4.24, 13.97, 16.24], [8.15, 13.97, 18.5], [5.39, 7.44, 18.52], [8.08, 11.16, 18.52], [5.44, 10.22, 18.54], [4.21, 13.94, 20.8], [4.16, 11.16, 20.82], [9.3, 7.44, 20.82], [9.38, 10.25, 20.84], [5.46, 10.25, 23.1], [8.08, 11.16, 23.12], [5.39, 7.44, 23.12], [8.13, 13.94, 23.14], [9.11, 10.05, 25.41], [1.51, 7.21, 25.56], [3.83, 11.12, 25.16], [4.24, 13.88, 25.36], [7.62, 14.08, 27.87], [5.41, 7.53, 28.38], [7.81, 11.24, 27.62], [5.09, 10.18, 27.42], [1.21, 5.51, 50.65], [3.58, 8.68, 50.58], [8.38, 3.19, 51.04], [3.6, 6.15, 50.68], [6.32, 2.68, 49.75], [7.73, 7.59, 49.85], [2.18, 7.24, 48.75], [4.92, 4.66, 49.06], [4.16, 8.97, 48.2], [0.92, 3.36, 48.46], [6.94, 5.84, 48.09], [6.58, 8.47, 47.67], [3.38, 3.81, 47.23], [1.44, 5.52, 46.97], [6.9, 2.61, 46.82], [3.34, 7.34, 46.35], [5.7, 6.75, 45.91], [6.0, 4.34, 45.27], [9.53, 8.61, 45.07], [3.65, 3.14, 44.78], [2.11, 5.22, 44.54], [7.64, 7.19, 44.17], [5.12, 8.22, 43.85], [1.36, 2.75, 43.48], [7.64, 4.82, 43.25], [3.25, 6.79, 42.94], [5.29, 3.62, 42.76], [7.06, 8.65, 42.11], [1.59, 7.95, 41.5], [4.42, 5.38, 41.26], [1.83, 2.47, 40.99], [7.87, 4.32, 40.76], [6.27, 6.85, 40.36], [5.67, 9.53, 40.09], [2.6, 4.61, 39.7], [8.64, 6.46, 39.47], [6.06, 3.54, 39.19], [2.52, 8.43, 38.96], [4.88, 7.72, 38.34], [5.18, 5.31, 37.71], [8.7, 9.57, 37.5], [2.83, 4.11, 37.21], [1.29, 6.18, 36.97], [6.82, 8.15, 36.6], [4.3, 9.19, 36.29], [8.36, 3.71, 35.92], [6.82, 5.79, 35.69], [2.42, 7.76, 35.38], [4.47, 4.59, 35.2], [4.68, 2.2, 34.54], [8.6, 9.0, 34.04], [3.66, 6.37, 33.71], [1.02, 3.43, 33.4], [6.98, 5.21, 33.18], [5.44, 7.9, 32.85], [3.4, 3.06, 32.41], [1.85, 5.61, 32.17], [7.84, 7.39, 32.16], [5.28, 4.43, 31.41], [2.0, 8.98, 31.61], [4.36, 8.78, 30.73], [3.98, 6.32, 30.36], [6.45, 2.63, 29.76], [1.45, 6.08, 29.6], [7.54, 7.97, 29.73], [1.18, 3.56, 29.82], [2.68, 12.95, 50.65], [2.1, 1.24, 50.58], [9.85, 10.63, 51.04], [5.08, 13.6, 50.68], [7.79, 10.12, 49.75], [6.26, 0.15, 49.85], [3.65, 14.68, 48.75], [6.39, 12.1, 49.06], [2.69, 1.53, 48.2], [2.39, 10.8, 48.46], [8.41, 13.28, 48.09], [5.1, 1.03, 47.67], [4.85, 11.25, 47.23], [2.91, 12.96, 46.97], [8.37, 10.05, 46.82], [4.81, 14.78, 46.35], [7.18, 14.19, 45.91], [7.48, 11.78, 45.27], [8.06, 1.16, 45.07], [5.12, 10.58, 44.78], [3.58, 12.66, 44.54], [9.11, 14.63, 44.17], [3.65, 0.78, 43.85], [2.83, 10.19, 43.48], [9.11, 12.26, 43.25], [4.72, 14.24, 42.94], [6.77, 11.06, 42.76], [5.59, 1.21, 42.11], [0.12, 0.5, 41.5], [5.9, 12.82, 41.26], [3.3, 9.91, 40.99], [9.34, 11.76, 40.76], [7.74, 14.29, 40.36], [4.2, 2.09, 40.09], [4.07, 12.06, 39.7], [10.11, 13.91, 39.47], [7.53, 10.98, 39.19], [1.05, 0.98, 38.96], [3.41, 0.28, 38.34], [6.65, 12.75, 37.71], [7.23, 2.13, 37.5], [4.3, 11.55, 37.21], [2.76, 13.62, 36.97], [5.35, 0.71, 36.6], [2.83, 1.74, 36.29], [9.84, 11.15, 35.92], [8.29, 13.23, 35.69], [0.95, 0.32, 35.38], [5.94, 12.03, 35.2], [6.23, 9.65, 34.57], [7.07, 1.57, 34.12], [5.04, 13.78, 33.69], [2.63, 10.83, 33.43], [8.58, 12.58, 33.24], [3.84, 0.41, 32.77], [5.05, 10.66, 32.45], [3.23, 13.1, 32.12], [9.18, 14.86, 32.2], [7.02, 11.9, 31.42], [8.13, 1.69, 31.61], [2.57, 1.34, 30.65], [5.99, 13.78, 30.02], [8.49, 10.35, 29.96], [3.64, 13.14, 29.66], [9.47, 14.83, 29.75], [3.26, 10.74, 29.47]], "relaxed_positions_A": [[3.86, 2.85, 7.06], [8.75, 7.6, 7.81], [6.21, 4.16, 7.76], [6.59, 6.55, 6.56], [2.86, 6.51, 9.39], [3.22, 14.59, 9.08], [2.59, 3.72, 9.38], [7.85, 2.61, 9.39], [6.66, 6.5, 11.61], [6.61, 3.72, 11.63], [3.92, 0.0, 11.63], [3.99, 2.81, 11.65], [7.91, 2.81, 13.91], [2.69, 3.72, 13.93], [0.0, 0.0, 13.93], [2.74, 6.5, 13.95], [3.97, 2.77, 16.21], [3.92, 0.0, 16.23], [6.61, 3.72, 16.23], [6.68, 6.53, 16.24], [2.77, 6.53, 18.5], [0.0, 0.0, 18.52], [2.69, 3.72, 18.52], [7.88, 2.77, 18.54], [6.66, 6.5, 20.8], [6.61, 3.72, 20.82], [3.92, 0.0, 20.82], [3.99, 2.81, 20.84], [7.91, 2.81, 23.1], [2.69, 3.72, 23.12], [0.0, 0.0, 23.12], [2.74, 6.5, 23.14], [3.8, 2.81, 25.45], [3.86, 0.1, 25.28], [6.4, 3.69, 25.29], [6.91, 6.46, 25.34], [3.38, 6.01, 27.82], [3.14, 14.69, 27.75], [3.92, 2.97, 28.46], [7.95, 2.55, 27.44], [9.25, 10.29, 7.06], [3.36, 0.16, 7.81], [3.77, 11.6, 7.76], [4.14, 13.99, 6.56], [8.25, 13.95, 9.39], [5.67, 7.15, 9.08], [7.97, 11.16, 9.38], [5.4, 10.05, 9.39], [4.21, 13.94, 11.61], [4.16, 11.16, 11.63], [9.3, 7.44, 11.63], [9.38, 10.25, 11.65], [5.46, 10.25, 13.91], [8.08, 11.16, 13.93], [5.39, 7.44, 13.93], [8.13, 13.94, 13.95], [9.35, 10.22, 16.21], [9.3, 7.44, 16.23], [4.16, 11.16, 16.23], [4.24, 13.97, 16.24], [8.15, 13.97, 18.5], [5.39, 7.44, 18.52], [8.08, 11.16, 18.52], [5.44, 10.22, 18.54], [4.21, 13.94, 20.8], [4.16, 11.16, 20.82], [9.3, 7.44, 20.82], [9.38, 10.25, 20.84], [5.46, 10.25, 23.1], [8.08, 11.16, 23.12], [5.39, 7.44, 23.12], [8.13, 13.94, 23.14], [9.1, 10.05, 25.44], [1.87, 7.27, 25.75], [3.86, 11.07, 25.23], [4.22, 13.85, 25.37], [7.54, 14.12, 27.95], [5.99, 7.45, 27.74], [7.79, 11.28, 27.66], [5.1, 10.12, 27.51], [1.15, 5.61, 50.8], [3.51, 8.78, 50.72], [8.32, 3.29, 51.18], [3.54, 6.25, 50.82], [6.26, 2.78, 49.89], [7.67, 7.68, 49.99], [2.11, 7.34, 48.89], [4.86, 4.75, 49.2], [4.09, 9.06, 48.34], [0.86, 3.46, 48.6], [6.88, 5.93, 48.23], [6.51, 8.57, 47.81], [3.32, 3.9, 47.37], [1.38, 5.61, 47.11], [6.84, 2.7, 46.96], [3.27, 7.43, 46.49], [5.64, 6.85, 46.05], [5.94, 4.44, 45.41], [9.46, 8.7, 45.21], [3.59, 3.24, 44.92], [2.05, 5.31, 44.68], [7.58, 7.28, 44.31], [5.06, 8.32, 44.0], [1.29, 2.84, 43.62], [7.58, 4.92, 43.39], [3.18, 6.89, 43.08], [5.23, 3.72, 42.9], [7.0, 8.75, 42.25], [1.53, 8.04, 41.64], [4.36, 5.47, 41.4], [1.76, 2.56, 41.13], [7.8, 4.41, 40.9], [6.2, 6.94, 40.5], [5.61, 9.63, 40.24], [2.54, 4.71, 39.84], [8.58, 6.56, 39.61], [6.0, 3.63, 39.33], [2.46, 8.52, 39.1], [4.82, 7.81, 38.48], [5.12, 5.4, 37.85], [8.64, 9.67, 37.64], [2.76, 4.2, 37.35], [1.22, 6.28, 37.12], [6.75, 8.25, 36.74], [4.23, 9.28, 36.43], [8.3, 3.8, 36.06], [6.76, 5.88, 35.83], [2.36, 7.85, 35.52], [4.41, 4.68, 35.34], [4.65, 2.31, 34.66], [8.49, 9.08, 34.2], [3.58, 6.45, 33.88], [1.04, 3.53, 33.54], [7.01, 5.26, 33.3], [5.34, 7.96, 33.03], [3.41, 3.21, 32.47], [1.85, 5.81, 32.25], [7.67, 7.46, 32.24], [5.34, 4.56, 31.44], [1.77, 9.1, 31.79], [4.02, 8.69, 30.97], [5.04, 6.64, 29.97], [6.37, 2.61, 30.0], [1.51, 5.89, 29.77], [7.62, 7.76, 29.72], [1.11, 3.43, 29.78], [2.62, 13.05, 50.8], [2.04, 1.33, 50.72], [9.79, 10.73, 51.18], [5.01, 13.69, 50.82], [7.73, 10.22, 49.89], [6.2, 0.24, 49.99], [3.58, 14.78, 48.89], [6.33, 12.19, 49.2], [2.62, 1.62, 48.34], [2.33, 10.9, 48.6], [8.35, 13.38, 48.23], [5.04, 1.13, 47.81], [4.79, 11.34, 47.37], [2.85, 13.05, 47.11], [8.31, 10.14, 46.96], [4.74, 14.87, 46.49], [7.11, 14.29, 46.05], [7.41, 11.88, 45.41], [7.99, 1.26, 45.21], [5.06, 10.68, 44.92], [3.52, 12.75, 44.68], [9.05, 14.72, 44.31], [3.59, 0.87, 44.0], [2.76, 10.28, 43.62], [9.05, 12.36, 43.39], [4.65, 14.33, 43.08], [6.7, 11.16, 42.9], [5.53, 1.3, 42.25], [0.06, 0.6, 41.64], [5.83, 12.92, 41.4], [3.24, 10.0, 41.13], [9.28, 11.86, 40.9], [7.68, 14.39, 40.5], [4.14, 2.18, 40.24], [4.01, 12.15, 39.84], [10.05, 14.0, 39.61], [7.47, 11.08, 39.33], [0.99, 1.08, 39.1], [3.35, 0.37, 38.48], [6.59, 12.84, 37.85], [7.17, 2.22, 37.64], [4.24, 11.64, 37.35], [2.69, 13.72, 37.12], [5.28, 0.8, 36.74], [2.76, 1.84, 36.43], [9.77, 11.25, 36.06], [8.23, 13.32, 35.83], [0.89, 0.41, 35.52], [5.88, 12.12, 35.34], [6.14, 9.76, 34.7], [7.03, 1.67, 34.22], [4.99, 13.86, 33.8], [2.52, 10.96, 33.55], [8.46, 12.7, 33.34], [3.77, 0.54, 32.93], [4.92, 10.61, 32.48], [3.15, 13.23, 32.21], [9.08, 14.95, 32.28], [6.92, 11.89, 31.48], [8.16, 1.72, 31.78], [2.55, 1.37, 30.77], [5.89, 13.79, 30.09], [8.37, 10.27, 29.97], [3.56, 13.09, 29.73], [9.42, 14.84, 29.83], [3.21, 10.67, 29.57]], "largest_force_eV_per_A": 0.03}, "notes_on_the_results": {"warnings": ["Alone, the slab of Al₆Ge₅ has states deep in its gap, as a face that isn't fully reconstructed does. Its bare levels, the dipole and the work may therefore be far from a real surface's, and so may the line-up where the crystals hardly bond.", "The joined cell has rearranged, moving an atom of In in AgInTe₂ by 1.6 Å and an atom of Al in Al₆Ge₅ by 1.4 Å, and another search could end elsewhere.", "Alone, the slab of Al₆Ge₅ has rearranged, moving an atom of Al by 2.3 Å. Its bare levels are that slab's, and the work is measured against it.", "The joined cell is the search's own, and wasn't started again from the lower bare film, so it may not be the lowest. A lower one would have a higher work, and could have another line-up and dipole.", "The comparison with measurements had each search's own bare slabs and joined cell, so it doesn't test a work that is found this way."]}, "run_times": ["structure search with the learned potential PET-MAD and D3 (212 atoms): 830 s on 16 vCPUs (AMD EPYC).", "r²SCAN+rVV10 potentials and edges of a bulk crystal in our DFT code, 2 runs (8 to 22 atoms): 6 to 7 s each on 16 vCPUs (AMD EPYC).", "HSE06 band edges of a bulk crystal in our DFT code (8 atoms): 16 s on 16 vCPUs (AMD EPYC).", "HSE06 band edges of a bulk crystal in our DFT code (22 atoms): 8 s on 60 vCPUs (AMD EPYC).", "r²SCAN+rVV10 relaxation of a slab in our DFT code, 3 runs (80 to 212 atoms): 112 to 1,189 s each on 16 vCPUs (AMD EPYC, Intel Xeon).", "r²SCAN+rVV10 single point of a slab in our DFT code (212 atoms): 325 s on 60 vCPUs (Intel Xeon).", "r²SCAN+rVV10 single point of a slab in our DFT code, 2 runs (80 to 132 atoms): 121 to 132 s each on 16 vCPUs (AMD EPYC, Intel Xeon).", "r²SCAN+rVV10 relaxation of the film that starts from the table's slab in our DFT code (132 atoms): 175 s on 16 vCPUs (Intel Xeon).", "r²SCAN+rVV10 single point of the film that starts from the table's slab in our DFT code (132 atoms): 238 s on 16 vCPUs (Intel Xeon).", "HSE06 band edges of AgInTe₂, at listed points and over the zone, in our DFT code (8 atoms): 22 s on 16 vCPUs (Intel Xeon).", "HSE06 band edges of Al₆Ge₅, at listed points and over the zone, in our DFT code (22 atoms): 22 s on 16 vCPUs (AMD EPYC)."]}